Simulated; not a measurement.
{"formula": "BaBi2Al4O12", "space_group": "I4/m", "property": "effective masses", "method": {"name": "r²SCAN without spin–orbit coupling or phonons, as the bare bands' conductivity masses, averaged over each edge's carriers at 300 K", "program": "The DFT code and BoltzTraP2 26.3.1", "known_error": "In our tests against HSE06 with spin–orbit coupling, r²SCAN's mean masses were 8% off for the electrons of 12 semiconductors and 13% off for the holes of nine, which were mostly too light."}, "notes": ["A carrier's mass is the harmonic mean over directions.", "The distance to the next band is the least at one k-point, among the states within 0.1 eV of the edge.", "Spin–orbit coupling on its heavy atoms can change the masses markedly.", "The remaining notes are on the crystal's structure and ground state.", "The gap in r²SCAN is typically 20 to 30% too narrow, by our tests."], "structure": {"cell": {"a": 10.027, "c": 9.006}, "sites": [["Ba", "4e", 0, 0, 0.2158], ["Bi", "8h", 0.1562, 0.3523, 0], ["Al", "16i", 0.1506, 0.6693, 0.166], ["O", "8h", 0.1435, 0.8008, 0], ["O", "8h", 0.152, 0.5573, 0], ["O", "16i", 0.0345, 0.3277, 0.1855], ["O", "16i", 0.1589, 0.7988, 0.3279]], "relaxed_in": "r²SCAN", "starting_structure": "a guess, made by putting other elements into another crystal's structure, and relaxing or resizing it with learned potentials"}, "values": {"electron_mass_mₑ": 0.56, "electron_masses_by_direction_mₑ": {"in the ab plane": 0.58, "along c": 0.53}, "electron_density_of_states_mass_mₑ": 0.53, "effective_density_of_conduction_states_at_300_K_per_cm3": 9.8e+18, "conduction_bottom_at": "Γ", "distance_to_the_next_conduction_band_eV": 0.54, "hole_mass_mₑ": 2.6, "hole_masses_by_direction_mₑ": {"in the ab plane": 2.4, "along c": 3.1}, "hole_density_of_states_mass_mₑ": 2.4, "effective_density_of_valence_states_at_300_K_per_cm3": 9.4e+19, "valence_top_at": "Γ", "distance_to_the_next_valence_band_eV": 0.17}, "ground_state": {"method": "r²SCAN", "program": "dft", "energy_above_hull_meV_per_atom": 11, "magnetic_order": "none"}, "run_times": {"this_property": ["r²SCAN single point with band energies, 5 runs (38 atoms, 3×3×3 k-mesh): from 10 s (bands at 20 k-points) to 48 s (bands at 320 k-points) on 16 vCPUs (AMD EPYC), summing to 2.5 min.", "r²SCAN single point with band energies (38 atoms, 3×3×3 k-mesh, bands at 3 k-points): 15 s on 4 vCPUs (AMD EPYC).", "BoltzTraP2, band interpolation and Boltzmann transport (38 atoms, 7 bands, 173 irreducible k-points): 8 s on 4 vCPUs (AMD EPYC).", "Together these used 41 vCPU-minutes."]}}